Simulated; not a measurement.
{"formula": "Y3Mg2Sb3O14", "space_group": "R-3m", "property": "elastic stiffness", "method": {"name": "r²SCAN, from the stresses under strains of about 1% with the atoms relaxed, at 0 K", "program": "dft", "known_error": "In our tests of r²SCAN on semiconductors and insulators without moments, the bulk modulus was typically 6% from the measured one (167 crystals), and the shear modulus 4%, mostly too high (57)."}, "notes": ["The constants are the independent ones, in Voigt's notation, with x along a and y in the plane of a and b.", "The first three moduli are a polycrystal's, as Hill's means of Reuss's and Voigt's bounds, and they give the sound speeds and the Debye temperature. The hydrostatic bulk modulus is a single crystal's, in the limit of zero pressure. The minimum conductivity is Cahill's estimate of what vibrations alone would carry in the same solid fully disordered, at high temperature, and isn't the crystal's.", "An elastically stable crystal can still have unstable vibrations.", "The values leave out spin–orbit coupling.", "The remaining notes are on the crystal's structure and ground state.", "The gap in r²SCAN is typically 20 to 30% too narrow, by our tests."], "values": {"bulk_modulus_GPa": 173, "shear_modulus_GPa": 104, "young_modulus_GPa": 260, "poisson_ratio": 0.25, "elastically_stable": true, "elastic_constants_GPa": {"C11": 306, "C12": 101, "C13": 110, "C33": 308, "C44": 110, "C14": -6.8}, "density_g_per_cm3": 5.64, "hydrostatic_bulk_modulus_GPa": 173, "bulk_modulus_bounds_GPa": [173, 173], "shear_modulus_bounds_GPa": [104, 104], "universal_anisotropy_index": 0.03, "bulk_over_shear_modulus": 1.67, "young_moduli_along_x_y_z_GPa": [252, 252, 249], "linear_compressibilities_along_x_y_z_per_TPa": [1.96, 1.96, 1.85], "longitudinal_sound_speed_km_per_s": 7.44, "transverse_sound_speed_km_per_s": 4.29, "mean_sound_speed_km_per_s": 4.77, "debye_temperature_K": 618, "minimum_lattice_thermal_conductivity_W_per_m_K": 1.7}, "structure": {"cell": {"a": 7.315, "c": 17.252}, "sites": [["Y", "9d", 0.5, 0, 0.5], ["Mg", "3a", 0, 0, 0], ["Mg", "3b", 0, 0, 0.5], ["Sb", "9e", 0.5, 0, 0], ["O", "6c", 0, 0, 0.1168], ["O", "18h", 0.136, 0.864, 0.6891], ["O", "18h", 0.146, 0.854, 0.4444]], "relaxed_in": "r²SCAN", "starting_structure": "a guess, made by putting other elements into another crystal's structure, and relaxing or resizing it with learned potentials"}, "ground_state": {"method": "r²SCAN", "program": "dft", "energy_above_hull_meV_per_atom": 0, "magnetic_order": "none"}, "run_times": {"this_property": ["r²SCAN relaxation in a fixed cell for the elastic constants, 4 runs (22 atoms, 4×4×4 k-mesh): from 14 s (3 steps) to 17 s (4 steps) on 16 vCPUs (AMD EPYC), summing to 61 s."]}}